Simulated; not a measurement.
{"reaction": "Ni(CH2CHCH2)2 + AlH3 → NiH(CH2CHCH2) + AlH2(CH2CHCH2)", "what": "Exchange of ligands in the gas: CH2CHCH2 on Ni changes places with H on the Al of AlH3.", "abbreviations": {"CH2CHCH2": "allyl"}, "about": "One reaction of two uncharged molecules in the gas. The first is a precursor for atomic layer or chemical vapour deposition, a fragment of one or the product of its earlier exchanges, and the other a co-reactant, etchant, by-product or radical that it may meet. Such reactions run where doses overlap, and are only analogues of those on a surface. The reaction was listed by rule, so the same pair may react faster in another way, and its molecules may never have been made. Each is taken as a monomer, though some, such as BH3 and many of Al's, dimerise. Formulas show which atoms are joined, and no multiple bonds.", "method": {"program": "PySCF 2.15.1, in Gaussian basis sets with density fitting. Elements beyond Kr have scalar-relativistic core potentials, and lighter ones no relativity.", "search": "The learned potential OrbMol-v2 searched each molecule's shapes, conformers and spins. It sought the path from random guesses with the bonds half made, and by drawing the free molecules together, and followed each saddle down on both sides. Isomers of one complex are taken to interconvert freely.", "structures": "The lowest few forms of each molecule and the lowest path's saddles were relaxed in ωB97X-D3(BJ), in def2-TZVP with def2-SVP on C and H. So were that path's intermediates, and the reactants' complex and the deepest one where the potential binds them by over 34 kJ/mol, in one whole spin. That functional also gave the harmonic vibrations (by finite differences), the dipoles, the Mayer bond orders and the Hirshfeld charges, whose free atoms are spherical, spin-restricted Hartree–Fock ones.", "energies": "Single points on those structures in def2-TZVPD, with no counterpoise correction. ωB97M-V is the main method, and each molecule has the spin that is lowest in it. Open shells are unrestricted, and so is a singlet saddle, pair's complex or molecule with a partly filled d shell, where ωB97X-D3(BJ) finds that lower. Those states were tested for stability only in that functional, from which the others start. The d⁰ molecules of Cr, Ru and Os were tested too, unless a doubt says otherwise, but are taken as open shells only where all four functionals prefer that by 8 kJ/mol or more, since exact exchange favours it. Other singlet molecules are restricted and untested. r²SCAN has no exact exchange, and usually puts barriers too low. Spin–orbit coupling is left out, but for the levels of free O, OH and halogen atoms, which are from separate first-order PBE0 runs in our DFT code.", "CCSD(T)": "On restricted Hartree–Fock orbitals with a frozen core, in def2-TZVPP, plus MP2's change on going to def2-QZVPP. It isn't extrapolated to a complete basis. Transition metals' outer s and p shells, and the d shells of Ga to Br and In to I, are correlated in these valence bases with no counterpoise correction, which overbinds their saddles and complexes (by up to 26 kJ/mol, or 39%, in a few tests in MP2).", "thermal_terms": "Ideal gases at 1 bar, of rigid rotors with unscaled harmonic vibrations, each in one conformer. The entropy of modes under about 100 cm⁻¹ is damped by Grimme's formula. All the methods share these terms.", "rates": "Transition-state theory from the free reactants over each saddle, with Eckart's tunnelling. That is in series with their meeting, as hard spheres 5 Å across, and with the products' parting, by detailed balance with such a meeting (or for a single product, with its falling apart at kT/h). They're forward rates, in the limit of high pressure, with any complex in a steady state. An error of 10 kJ/mol changes one eightfold at 300 °C. The shared entropies' error can be tenfold too, and isn't in the spread."}, "known_errors": ["Against measurements on small molecules, ωB97M-V missed three of our five marks. Its reaction enthalpies are off by 7 kJ/mol on average (8%) in 27 cases with no transition metal, which passed, and by 20 (24%) in 14 with one, which missed. Its 16 rates of abstraction are off threefold on average, which passed. Its 12 other rates are off twentyfold, and their changes between like cases by 106%, which missed. The worst are its only two of transition metals: Ti(NMe2)4 with NH3 is ten million times too slow, for no known reason, and Fe(CO)4 with H2, which changes spin, 20,000 times too fast. Its 20 activation energies are off by 7 kJ/mol (42%), which missed. In that order CCSD(T), which lacks that Ti case, is off by 6%, 16%, elevenfold, eightfold and 21%. Four more cases have no calculated rate. Nearly all the rates are of silanes and germanes, and none is of Mo, W, Ru, Rh or Ir, nor of an exchange between centres, a silylation, an addition to an oxo or a transfer of O.", "In 47 random cases with a rate, most of them small, a separate search from other random starts gave one over ten times higher in 1 (2%), by 300,000 times, and over ten times lower in 2.", "DFT refines only the potential's lowest saddle for a stage, unless that fails. "], "molecules": {"Ni(CH2CHCH2)2": {"spin": "singlet", "reacting_bonds": ["Ni–C 1.97 Å, order 0.49; summed over that group's 3 donor atoms, 1.75"], "charges_e": ["Ni +0.10"], "dipole_D": 0.0, "symmetry_number": 2}, "AlH3": {"spin": "singlet", "reacting_bonds": ["Al–H 1.59 Å, order 0.95"], "charges_e": ["Al +0.49"], "dipole_D": 0.0, "symmetry_number": 6}, "NiH(CH2CHCH2)": {"spin": "singlet", "other_spins_over_it_kJ_mol": {"triplet": {"ωB97M-V": 28.4, "PW6B95-D3(BJ)": 27.1, "PBE0-D3(BJ)": 21.4, "r²SCAN-D4": 45.0}}, "reacting_bonds": ["Ni–H 1.49 Å, order 0.83"], "charges_e": ["Ni +0.13"], "dipole_D": 2.23, "symmetry_number": 1}, "AlH2(CH2CHCH2)": {"spin": "singlet", "reacting_bonds": ["Al–C 2.01 Å, order 0.87; summed over that group's 3 donor atoms, 1.56"], "charges_e": ["Al +0.39"], "dipole_D": 1.61, "symmetry_number": 1}}, "reaction_enthalpy_at_298_K_kJ_mol": {"ωB97M-V": 109.4, "PW6B95-D3(BJ)": 111.2, "PBE0-D3(BJ)": 112.2, "r²SCAN-D4": 125.5, "CCSD(T)": 139.3, "range": "29.9 kJ/mol, 25% of their mean size", "signs": "agree"}, "of_which_zero_point_kJ_mol": 2.4, "reaction_entropy_at_298_K_J_mol_K": 49.6, "ωB97M-V_reaction_free_energy_at_1_bar_kJ_mol": {"100 °C": 90.8, "200 °C": 85.7, "300 °C": 80.5, "400 °C": 75.4}, "paths": [{"whole_spin": "singlet", "tries": 96, "path": "The lowest found. A lower one may exist.", "stages": [{"no_barrier": "On the potential the free reactants can fall together into an intermediate with both the old and the new bonds with no barrier. ωB97X-D3(BJ) single points at 18 places on that approach, from +4 to -89 kJ/mol over those molecules in their lowest spins, show none over 4 kJ/mol, though one between two of them wouldn't show, and that functional and basis tend to bind more than ωB97M-V does."}, {"saddle_between": "an intermediate with both the old and the new bonds and the products' complex, by descents on the potential, whose saddle is like this one", "imaginary_mode_cm-1": "67i", "enthalpy_over_the_free_reactants_at_298_K_kJ_mol": {"ωB97M-V": -97.4, "PW6B95-D3(BJ)": -98.9, "PBE0-D3(BJ)": -103.5, "r²SCAN-D4": -105.8, "CCSD(T)": -99.2, "range": "8.4 kJ/mol, 8% of their mean size", "signs": "agree"}, "of_which_zero_point_kJ_mol": 14.0, "entropy_at_298_K_J_mol_K": -158.9, "parting": ["Ni–C 2.31 Å, order 0.34; summed over that group's 3 donor atoms, 0.56", "Al–H 1.78 Å, order 0.44"], "forming": ["Ni–H 1.58 Å, order 0.46", "Al–C 2.00 Å, order 0.90; summed over that group's 3 donor atoms, 0.98"], "other_bonds_between_the_two": ["Ni–Al 2.39 Å, order 0.40", "Ni–H 1.82 Å, order 0.22"], "charge_on_the_first_reactants_atoms_e": 0.02, "structure_Å": "Ni 0.00 0.00 0.00; C 0.66 1.68 0.89; H 0.46 2.44 0.12; H 0.34 1.94 1.90; C 1.70 0.74 0.70; H 2.12 0.20 1.55; C 1.88 0.27 -0.62; H 1.76 0.95 -1.46; H 2.52 -0.60 -0.79; C -1.59 -0.26 1.66; H -0.92 -0.28 2.52; H -2.19 0.64 1.51; C -1.87 -1.41 0.99; H -1.31 -2.31 1.27; C -2.82 -1.56 -0.15; H -3.16 -2.59 -0.27; H -3.68 -0.88 -0.06; Al -1.56 -0.91 -1.56; H 0.00 -1.35 -0.82; H -1.29 0.68 -1.10; H -1.56 -1.36 -3.08"}], "lowest_complexes_found": [{"what": "the products' complex", "enthalpy_over_the_free_reactants_at_298_K_kJ_mol": {"ωB97M-V": -121.0, "PW6B95-D3(BJ)": -118.3, "PBE0-D3(BJ)": -122.7, "r²SCAN-D4": -114.3, "range": "8.4 kJ/mol, 7% of their mean size", "signs": "agree"}, "entropy_at_298_K_J_mol_K": -129.9, "parting": ["Ni–C 3.19 Å, order 0.03; summed over that group's 3 donor atoms, 0.07", "Al–H 1.77 Å, order 0.48"], "forming": ["Ni–H 1.57 Å, order 0.45", "Al–C 1.97 Å, order 0.96; summed over that group's 3 donor atoms, 1.05"], "other_bonds_between_the_two": ["Ni–Al 2.33 Å, order 0.47", "Ni–H 1.57 Å, order 0.43"], "charge_on_the_first_reactants_atoms_e": -0.06}, {"what": "an intermediate with both the old and the new bonds", "enthalpy_over_the_free_reactants_at_298_K_kJ_mol": {"ωB97M-V": -99.1, "PW6B95-D3(BJ)": -99.8, "PBE0-D3(BJ)": -105.0, "r²SCAN-D4": -107.5, "range": "8.4 kJ/mol, 8% of their mean size", "signs": "agree"}, "entropy_at_298_K_J_mol_K": -142.5, "parting": ["Ni–C 2.10 Å, order 0.53; summed over that group's 3 donor atoms, 0.89", "Al–H 1.78 Å, order 0.42"], "forming": ["Ni–H 1.55 Å, order 0.55", "Al–C 2.03 Å, order 0.81; summed over that group's 3 donor atoms, 0.87"], "other_bonds_between_the_two": ["Ni–Al 2.57 Å, order 0.26"], "charge_on_the_first_reactants_atoms_e": 0.15}]}], "rates": {"°C": [100, 200, 300, 400], "log10_rate_constant_cm3_per_molecule_and_s": {"ωB97M-V": [-22.2, -18.9, -16.7, -15.2], "PW6B95-D3(BJ)": [-22.4, -19.1, -16.9, -15.3], "PBE0-D3(BJ)": [-22.6, -19.2, -17.0, -15.4], "r²SCAN-D4": [-24.4, -20.6, -18.2, -16.4], "CCSD(T)": [-26.4, -22.2, -19.4, -17.5], "range": [4.2, 3.3, 2.7, 2.3]}, "ωB97M-V_log10_chance_per_collision": [-12.8, -9.6, -7.5, -6.0], "ωB97M-V_limited_at_300_°C_by": "the products' parting, so this is only a ceiling, and the need to line up can make the real rate far lower", "ωB97M-V_tunnelling_factor_at_the_highest_saddle": [1.0, 1.0, 1.0, 1.0]}, "doubts": ["Some of these results are doubtful; see the notes after them."], "notes_on_the_results": {"doubts": ["CCSD(T) is unsure for Ni(CH2CHCH2)2, whose T1 diagnostic is 0.046.", "CCSD(T) is unsure for NiH(CH2CHCH2), whose T1 diagnostic is 0.063.", "CCSD(T) is unsure for the singlet saddle, whose T1 diagnostic is 0.050.", "Its highest saddle lies below the free reactants in electronic energy, where transition-state theory overstates the rate.", "At 100 °C and 1 bar a complex's free energy in ωB97M-V is 72 kJ/mol under both the free reactants' and the products'. So once collisions have cooled it the pair can be held there, and the products may come far more slowly than this rate, which counts only free reactants."]}, "run_times": ["search over shapes, conformers and spins, with the learned potential OrbMol-v2, 4 runs (4 to 17 atoms): 13 to 75 s each on 4 vCPUs (AMD EPYC, Intel Xeon).", "ωB97X-D3(BJ) relaxations and vibrations, and single points in four functionals, in PySCF, 2 runs (10 to 17 atoms): 413 to 743 s each on 8 vCPUs (AMD EPYC, Intel Xeon).", "ωB97X-D3(BJ) relaxations and vibrations, and single points in four functionals, in PySCF, 2 runs (4 to 11 atoms): 15 to 243 s each on 4 vCPUs (AMD EPYC).", "search for a reaction's path, with the learned potential OrbMol-v2 (21 atoms): 450 s on 16 vCPUs (Intel Xeon).", "ωB97X-D3(BJ) single points along a path, in PySCF (21 atoms): 646 s on 8 vCPUs (AMD EPYC).", "ωB97X-D3(BJ) saddle search and vibrations, and single points in four functionals, in PySCF (21 atoms): 1,248 s on 8 vCPUs (AMD EPYC).", "ωB97X-D3(BJ) relaxation of a complex, its vibrations, and single points in four functionals, in PySCF, 3 runs (21 atoms): 1,746 to 2,265 s each on 8 vCPUs (AMD EPYC, Intel Xeon).", "CCSD(T) in a triple-zeta basis, and MP2 in that and a quadruple-zeta one, in PySCF, 2 runs (17 to 21 atoms): 2,393 to 9,515 s each on 32 vCPUs (AMD EPYC).", "CCSD(T) in a triple-zeta basis, and MP2 in that and a quadruple-zeta one, in PySCF (4 atoms): 7 s on 4 vCPUs (AMD EPYC).", "CCSD(T) in a triple-zeta basis, and MP2 in that and a quadruple-zeta one, in PySCF, 2 runs (10 to 11 atoms): 122 to 546 s each on 8 vCPUs (Intel Xeon)."]}